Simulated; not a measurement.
{"formula": "RbOH·H2O", "space_group": "P2_1/c", "property": "effective masses", "method": {"name": "r²SCAN without spin–orbit coupling or phonons, as the bare bands' conductivity masses, averaged over each edge's carriers at 300 K", "program": "The DFT code and BoltzTraP2 26.3.1", "known_error": "We have no test on bands as narrow as its holes', whose masses depend strongly on the functional, and whose real carriers often hop as small polarons, while in our tests the electrons' masses of 12 semiconductors were 8% off HSE06's."}, "notes": ["A carrier's mass is the harmonic mean over directions.", "The distance to the next band is the least at one k-point, among the states within 0.1 eV of the edge.", "Coordinates of k are in the reciprocal axes of the conventional cell.", "The remaining notes are on the crystal's structure and ground state.", "The gap in r²SCAN is typically 20 to 30% too narrow, by our tests."], "values": {"electron_mass_mₑ": 0.46, "electron_masses_by_direction_mₑ": {"along b": 0.44, "at 4° from c": 0.46, "at 4° from the normal to the bc plane": 0.47}, "electron_density_of_states_mass_mₑ": 0.45, "effective_density_of_conduction_states_at_300_K_per_cm3": 7.6e+18, "conduction_bottom_at": "Γ", "distance_to_the_next_conduction_band_eV": 2.29, "hole_mass_mₑ": 8.0, "hole_masses_by_direction_mₑ": {"at 2° from c": 4.8, "along b": 7.2, "at 2° from the normal to the bc plane": 36}, "hole_density_of_states_mass_mₑ": 8.2, "effective_density_of_valence_states_at_300_K_per_cm3": 5.9e+20, "valence_top_at": "zone-boundary point k = (0.5, 0, 0)", "distance_to_the_next_valence_band_eV": 0.01}, "structure": {"cell": {"a": 5.976, "b": 5.989, "c": 8.203, "beta": 110.08}, "sites": [["Rb", "4e", 0.1966, 0.2504, 0.4242], ["O", "4e", 0.1746, 0.7506, 0.4184], ["O", "4e", 0.4369, 0.6387, 0.2342], ["H", "4e", 0.2817, 0.7071, 0.3512], ["H", "4e", 0.2818, 0.7065, 0.0394], ["H", "4e", 0.485, 0.0164, 0.7462]], "relaxed_in": "r²SCAN", "starting_structure": "a guess, made by putting other elements into another crystal's structure, and relaxing or resizing it with learned potentials"}, "ground_state": {"method": "r²SCAN", "program": "dft", "energy_above_hull_meV_per_atom": 0, "magnetic_order": "none"}, "run_times": {"this_property": ["r²SCAN single point with band energies, 5 runs (24 atoms, 36 k-points): from 11 s (bands at 63 k-points) to 21 s (bands at 298 k-points) on 16 vCPUs (Intel Xeon), summing to 76 s.", "BoltzTraP2, band interpolation and Boltzmann transport (24 atoms, 9 bands, 506 irreducible k-points): 9 s on 4 vCPUs (AMD EPYC).", "Together these used 21 vCPU-minutes."]}}